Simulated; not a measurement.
{"formula": "RaZnCm2S5", "space_group": "I4/mcm", "property": "magnetic ground state among collinear orders", "method": {"name": "r²SCAN", "program": "dft", "known_error": "On compounds of Ce, Yb and the actinides in our tests, it told rightly whether a magnet has a net moment or is an antiferromagnet in 29 of 41, and gave moments to 30 of 43 that have no magnetic order."}, "notes": ["The moments are spins alone, and a site's is that within a sphere whose radius is about 0.4 of its atom's shortest bond.", "The values with spin–orbit coupling rest on a further run, with no atom moved and the spins started along c. All the others leave it out.", "Nearly all the compounds of Cm and Ra from which the hull is built are copies of like elements' compounds, so a missing competing phase is likelier than usual.", "The gap in r²SCAN is typically 20 to 30% too narrow, by our tests."], "caution": "Some of these results are doubtful; see the notes after them.", "values": {"magnetic_order": "antiferromagnetic", "kind_of_order_is_decided_in_this_method": true, "net_moment_μB_per_formula_unit": 0.0, "site_moments_μB": {"Cm": [6.7, -6.7]}, "with_spin_orbit": {"sizes_of_spin_moments_μB": {"Cm": 6.52}}, "without_it_on_the_same_k_points": {"sizes_of_spin_moments_μB": {"Cm": 6.7}}, "list_of_orders": [{"order": "the ground state's order (spins opposed in none of the Cm–Cm pairs at 3.62 Å, all at 4.16 Å, none at 5.88 Å and none at 7.11 Å)", "energy_meV_per_magnetic_atom": -7.6}, {"order": "spins opposed in none of the Cm–Cm pairs at 3.62 Å, all at 4.16 Å, none at 5.88 Å and all at 7.11 Å", "energy_meV_per_magnetic_atom": -7.6}, {"order": "spins opposed in none of the Cm–Cm pairs at 3.62 Å, half at 4.16 Å, all at 5.88 Å and half at 7.11 Å", "energy_meV_per_magnetic_atom": -5.2}, {"order": "spins opposed in all of the Cm–Cm pairs at 3.62 Å, half at 4.16 Å, all at 5.88 Å and all at 7.11 Å", "energy_meV_per_magnetic_atom": -4.1}, {"order": "parallel spins", "energy_meV_per_magnetic_atom": 0}]}, "structure": {"cell": {"a": 7.856, "c": 13.684}, "sites": [["Ra", "4a", 0, 0, 0.25], ["Zn", "4b", 0, 0.5, 0.25], ["Cm", "8h", 0.1627, 0.6627, 0], ["S", "4c", 0, 0, 0], ["S", "16l", 0.1472, 0.6472, 0.3684]], "relaxed_in": "r²SCAN", "starting_structure": "a guess, made by putting other elements into another crystal's structure, with its cell estimated from like compounds, by learned potentials and a fit to DFT's volumes"}, "ground_state": {"method": "r²SCAN", "program": "dft", "energy_above_hull_meV_per_atom": 24}, "notes_on_the_results": {"notes": ["By their coarse meshes of k-points, the list's energies can be several meV off.", "Spins are parallel out to 3.62 Å, and opposed in all of the Cm–Cm pairs at 4.16 Å and in none at 5.88 Å. The spins form (101) layers 1.2 to 2.2 Å apart, two up and two down. The pairs that S bridges at over 140° are Cm–S–Cm at 5.88 Å (180°), all parallel.", "This is the lowest state found from nine collinear starts. The list's distances and energies, per Cm, are from rougher runs with fewer k-points, on the structure relaxed from parallel spins. With the full k-points, and relaxed only where that promised a gain, this state lies 7.6 meV per Cm below parallel spins. Relaxing this order promised next to no gain, so its structure is the one to which the parallel start relaxed. The list leaves out further states, from −3.9 up."]}}